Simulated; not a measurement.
{"series": "On the (111) face of a bixbyite oxide, a metal atom takes 3 Cl and then 2 N₂H₄", "what_changes": "the compound", "about": "These values are gathered from the members' own records, and the series may have further members that aren't given here. A pair of members is compared in the methods that have both. The methods disagree on it if two put it in opposite orders, each by more than any stated margin, and it's otherwise too close to tell if one is within that margin. Signs are counted likewise. A percentage is null where the mean size is within the margin. Agreement between methods doesn't show that they're right.", "quantities": [{"quantity": "the energy to take up the last ligand, in eV", "methods_and_checks": ["A model of a step in thermal atomic layer etching. Materials and reagents are varied systematically, so this pair needn't be a known or workable etch. Each value is the energy of its equation's right side less the left, so a large positive one is a very unfavourable step. What isn't in square brackets is a gas. Each gas is the one written molecule, though some would condense or form dimers, as those of Al and Ga do strongly. Plane-wave PAW DFT, with no zero-point terms. Learned potentials proposed the structures, r²SCAN+rVV10 converged them, and any other method is a single point on those. RPBE has no dispersion term, so can put a state that dispersion binds, as it does a large adsorbed molecule, far too high. This sort of step hasn't been checked against measurements on surfaces. With two or more ligands on the atom, one search alone can miss a far lower form. "], "members": [{"member": "In₂O₃", "note": "[In with 3 Cl and 1 N₂H₄, 3 H] + N₂H₄ → [In with 3 Cl and 2 N₂H₄, 3 H]. With 3 Cl and 1 N₂H₄, 1 Cl lies under the surface, and no way there was calculated. So that state's energy isn't that of binding on top. With 3 Cl and 1 N₂H₄, 2 of the surface's own O have changed site. That state's energy includes this, on which the methods can differ much. With 3 Cl and 1 N₂H₄, a ligand is mainly bonded to a neighbouring In atom. With 3 Cl and 2 N₂H₄, the In atom has moved 5.1 Å from its site, and is already partly removed. By a learned potential, the surface with 3 Cl and 1 N₂H₄ on its In atom and 3 H on its O atoms is metastable by about 0.4 eV. Its own record lists a doubt.", "r²SCAN+rVV10": -1.09, "HSE06-D3(BJ)": -1.13, "rev-vdW-DF2": -1.12, "ωB97M-V": -0.83}, {"member": "Y₂O₃", "note": "[Y with 3 Cl and 1 N₂H₄, 3 H] + N₂H₄ → [Y with 3 Cl and 2 N₂H₄, 3 H]. With 3 Cl and 1 N₂H₄, 2 of the surface's own O have changed site. That state's energy includes this, on which the methods can differ much. With 3 Cl and 2 N₂H₄, 1 Cl lies under the surface, and no way there was calculated. So that state's energy isn't that of binding on top. With 3 Cl and 2 N₂H₄, 2 of the surface's own O have changed site. That state's energy includes this, on which the methods can differ much. By a learned potential, the surface with 3 Cl and 2 N₂H₄ on its Y atom and 3 H on its O atoms is metastable by about 1.2 eV.", "r²SCAN+rVV10": -0.85, "HSE06-D3(BJ)": -0.77, "rev-vdW-DF2": -0.83, "RPBE": -0.53, "ωB97M-V": -0.93}]}, {"quantity": "the energy for the atom to leave with its ligands, in eV", "methods_and_checks": ["A model of a step in thermal atomic layer etching. Materials and reagents are varied systematically, so this pair needn't be a known or workable etch. Each value is the energy of its equation's right side less the left, so a large positive one is a very unfavourable step. What isn't in square brackets is a gas. Each gas is the one written molecule, though some would condense or form dimers, as those of Al and Ga do strongly. Plane-wave PAW DFT, with no zero-point terms. Learned potentials proposed the structures, r²SCAN+rVV10 converged them, and any other method is a single point on those. RPBE has no dispersion term, so can put a state that dispersion binds, as it does a large adsorbed molecule, far too high. This sort of step hasn't been checked against measurements on surfaces. With two or more ligands on the atom, one search alone can miss a far lower form. "], "members": [{"member": "In₂O₃", "note": "[In with 3 Cl and 2 N₂H₄, 3 H] → [vacancy, 3 H] + InCl₃(N₂H₄)₂. With 3 Cl and 2 N₂H₄, the In atom has moved 5.1 Å from its site, and is already partly removed. Its own record lists a doubt.", "r²SCAN+rVV10": 3.65, "HSE06-D3(BJ)": 3.71, "rev-vdW-DF2": 3.09, "RPBE": 1.15, "ωB97M-V": 3.64}, {"member": "Y₂O₃", "note": "[Y with 3 Cl and 2 N₂H₄, 3 H] → [vacancy, 3 H] + YCl₃(N₂H₄)₂. With 3 Cl and 2 N₂H₄, 1 Cl lies under the surface, and no way there was calculated. So that state's energy isn't that of binding on top. With 3 Cl and 2 N₂H₄, 2 of the surface's own O have changed site. That state's energy includes this, on which the methods can differ much. By a learned potential, the surface with 3 Cl and 2 N₂H₄ on its Y atom and 3 H on its O atoms is metastable by about 1.2 eV.", "r²SCAN+rVV10": 6.31, "HSE06-D3(BJ)": 6.46, "rev-vdW-DF2": 5.66, "RPBE": 3.35, "ωB97M-V": 6.73}], "agreement": {"margin": 0.03, "all methods but RPBE": {"on_each_member's_sign": {"agree": 2, "disagree": 0}, "on_each_pair's_order": {"agree": 1, "disagree": 0}}, "all methods": {"on_each_member's_sign": {"agree": 2, "disagree": 0}, "on_each_pair's_order": {"agree": 1, "disagree": 0}}, "HSE06-D3(BJ) against r²SCAN+rVV10": {"on_each_member's_sign": {"agree": 2, "disagree": 0}, "on_each_pair's_order": {"agree": 1, "disagree": 0}, "mean_difference": 0.105, "mean_absolute_difference_as_percent_of_the_mean_size": 2.1, "mean_absolute_difference_in_changes_between_members_as_percent_of_their_mean_size": 3.4}, "rev-vdW-DF2 against r²SCAN+rVV10": {"on_each_member's_sign": {"agree": 2, "disagree": 0}, "on_each_pair's_order": {"agree": 1, "disagree": 0}, "mean_difference": -0.605, "mean_absolute_difference_as_percent_of_the_mean_size": 12.1, "mean_absolute_difference_in_changes_between_members_as_percent_of_their_mean_size": 3.4}, "ωB97M-V against r²SCAN+rVV10": {"on_each_member's_sign": {"agree": 2, "disagree": 0}, "on_each_pair's_order": {"agree": 1, "disagree": 0}, "mean_difference": 0.205, "mean_absolute_difference_as_percent_of_the_mean_size": 4.3, "mean_absolute_difference_in_changes_between_members_as_percent_of_their_mean_size": 16.2}, "RPBE against r²SCAN+rVV10": {"on_each_member's_sign": {"agree": 2, "disagree": 0}, "on_each_pair's_order": {"agree": 1, "disagree": 0}, "mean_difference": -2.73, "mean_absolute_difference_as_percent_of_the_mean_size": 54.8, "mean_absolute_difference_in_changes_between_members_as_percent_of_their_mean_size": 17.3}}}, {"quantity": "the energy of the whole removal from this site, in eV", "methods_and_checks": ["A model of a step in thermal atomic layer etching. Materials and reagents are varied systematically, so this pair needn't be a known or workable etch. Each value is the energy of its equation's right side less the left, so a large positive one is a very unfavourable step. What isn't in square brackets is a gas. Each gas is the one written molecule, though some would condense or form dimers, as those of Al and Ga do strongly. Plane-wave PAW DFT, with no zero-point terms. Learned potentials proposed the structures, r²SCAN+rVV10 converged them, and any other method is a single point on those. RPBE has no dispersion term, so can put a state that dispersion binds, as it does a large adsorbed molecule, far too high. This sort of step hasn't been checked against measurements on surfaces. With two or more ligands on the atom, one search alone can miss a far lower form. "], "members": [{"member": "In₂O₃", "note": "[surface] + 3 HCl + 2 N₂H₄ → [vacancy, 3 H] + InCl₃(N₂H₄)₂. Its own record lists a doubt.", "r²SCAN+rVV10": -3.85, "HSE06-D3(BJ)": -3.76, "rev-vdW-DF2": -3.48, "RPBE": -3.1, "ωB97M-V": -3.71}, {"member": "Y₂O₃", "note": "[surface] + 3 HCl + 2 N₂H₄ → [vacancy, 3 H] + YCl₃(N₂H₄)₂.", "r²SCAN+rVV10": -3.2, "HSE06-D3(BJ)": -3.02, "rev-vdW-DF2": -2.85, "RPBE": -2.65, "ωB97M-V": -3.02}], "agreement": {"margin": 0.03, "all methods but RPBE": {"on_each_member's_sign": {"agree": 2, "disagree": 0}, "on_each_pair's_order": {"agree": 1, "disagree": 0}}, "all methods": {"on_each_member's_sign": {"agree": 2, "disagree": 0}, "on_each_pair's_order": {"agree": 1, "disagree": 0}}, "HSE06-D3(BJ) against r²SCAN+rVV10": {"on_each_member's_sign": {"agree": 2, "disagree": 0}, "on_each_pair's_order": {"agree": 1, "disagree": 0}, "mean_difference": 0.135, "mean_absolute_difference_as_percent_of_the_mean_size": 3.8, "mean_absolute_difference_in_changes_between_members_as_percent_of_their_mean_size": 13.8}, "rev-vdW-DF2 against r²SCAN+rVV10": {"on_each_member's_sign": {"agree": 2, "disagree": 0}, "on_each_pair's_order": {"agree": 1, "disagree": 0}, "mean_difference": 0.36, "mean_absolute_difference_as_percent_of_the_mean_size": 10.2, "mean_absolute_difference_in_changes_between_members_as_percent_of_their_mean_size": 3.1}, "ωB97M-V against r²SCAN+rVV10": {"on_each_member's_sign": {"agree": 2, "disagree": 0}, "on_each_pair's_order": {"agree": 1, "disagree": 0}, "mean_difference": 0.16, "mean_absolute_difference_as_percent_of_the_mean_size": 4.5, "mean_absolute_difference_in_changes_between_members_as_percent_of_their_mean_size": 6.2}, "RPBE against r²SCAN+rVV10": {"on_each_member's_sign": {"agree": 2, "disagree": 0}, "on_each_pair's_order": {"agree": 1, "disagree": 0}, "mean_difference": 0.65, "mean_absolute_difference_as_percent_of_the_mean_size": 18.4, "mean_absolute_difference_in_changes_between_members_as_percent_of_their_mean_size": 30.8}}}, {"quantity": "the energy of the whole removal from the bulk crystal, in eV", "methods_and_checks": ["A model of a step in thermal atomic layer etching. Materials and reagents are varied systematically, so this pair needn't be a known or workable etch. Each value is the energy of its equation's right side less the left, so a large positive one is a very unfavourable step. What isn't in square brackets is a gas. Each gas is the one written molecule, though some would condense or form dimers, as those of Al and Ga do strongly. Plane-wave PAW DFT, with no zero-point terms. Learned potentials proposed the structures, r²SCAN+rVV10 converged them, and any other method is a single point on those. RPBE has no dispersion term, so can put a state that dispersion binds, as it does a large adsorbed molecule, far too high. This sort of step hasn't been checked against measurements on surfaces. With two or more ligands on the atom, one search alone can miss a far lower form. "], "members": [{"member": "In₂O₃", "note": "[In's share of the crystal] + 3 HCl + 2 N₂H₄ → InCl₃(N₂H₄)₂ + 1.5 H₂O. Its own record lists a doubt.", "r²SCAN+rVV10": -2.62, "HSE06-D3(BJ)": -2.61, "rev-vdW-DF2": -2.56, "RPBE": -2.78, "ωB97M-V": -2.53}, {"member": "Y₂O₃", "note": "[Y's share of the crystal] + 3 HCl + 2 N₂H₄ → YCl₃(N₂H₄)₂ + 1.5 H₂O.", "r²SCAN+rVV10": -1.79, "HSE06-D3(BJ)": -1.62, "rev-vdW-DF2": -1.61, "RPBE": -1.77, "ωB97M-V": -1.64}], "agreement": {"margin": 0.03, "all methods but RPBE": {"on_each_member's_sign": {"agree": 2, "disagree": 0}, "on_each_pair's_order": {"agree": 1, "disagree": 0}}, "all methods": {"on_each_member's_sign": {"agree": 2, "disagree": 0}, "on_each_pair's_order": {"agree": 1, "disagree": 0}}, "HSE06-D3(BJ) against r²SCAN+rVV10": {"on_each_member's_sign": {"agree": 2, "disagree": 0}, "on_each_pair's_order": {"agree": 1, "disagree": 0}, "mean_difference": 0.09, "mean_absolute_difference_as_percent_of_the_mean_size": 4.1, "mean_absolute_difference_in_changes_between_members_as_percent_of_their_mean_size": 19.3}, "rev-vdW-DF2 against r²SCAN+rVV10": {"on_each_member's_sign": {"agree": 2, "disagree": 0}, "on_each_pair's_order": {"agree": 1, "disagree": 0}, "mean_difference": 0.12, "mean_absolute_difference_as_percent_of_the_mean_size": 5.4, "mean_absolute_difference_in_changes_between_members_as_percent_of_their_mean_size": 14.5}, "ωB97M-V against r²SCAN+rVV10": {"on_each_member's_sign": {"agree": 2, "disagree": 0}, "on_each_pair's_order": {"agree": 1, "disagree": 0}, "mean_difference": 0.12, "mean_absolute_difference_as_percent_of_the_mean_size": 5.4, "mean_absolute_difference_in_changes_between_members_as_percent_of_their_mean_size": 7.2}, "RPBE against r²SCAN+rVV10": {"on_each_member's_sign": {"agree": 2, "disagree": 0}, "on_each_pair's_order": {"agree": 1, "disagree": 0}, "mean_difference": -0.07, "mean_absolute_difference_as_percent_of_the_mean_size": 4.1, "mean_absolute_difference_in_changes_between_members_as_percent_of_their_mean_size": 21.7}}}]}